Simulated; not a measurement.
{"formula": "Ti3PtAl2N", "space_group": "Fd-3m", "property": "orbital make-up of the electronic states", "method": {"name": "r²SCAN, with Löwdin's projections of the states", "program": "our DFT code", "known_error": "In our tests on 61 crystals, our DFT code and VASP agreed within 0.05 eV on a centre and 1 point on a share nine times in ten, but another choice of orbitals often changes a share by 10 to 60% of itself, and typically moves a centre by 0.1 eV, or by 0.3 for an early metal's d and 0.7 for a metal's p."}, "notes": ["Our DFT code projects the states on free atoms' orbitals, made orthogonal by Löwdin's method, and our own script averages over energy, so counts and shares are approximate.", "A shell's centre is the mean energy of the middle 80% of its filled states, over all its element's atoms, and its marks are the means around their 10% and 90% points. Its count includes its share of the bonds, so a formally empty shell has one too.", "What a shell has below the lowest energy that is counted, as in the 2s bands of N, O and F, is left out, so its count can be short.", "Energies are from the Fermi level, and states are counted down to −12 eV. A shell may have gaps between its marks, so its centre is a mean and needn't be a level. Weight in a distant band can pull a mark far out, and the centre too.", "Densities of states are of both spins, and are converged to about 5%, except beside narrow peaks and in dips. Those at the Fermi level are averaged over about 0.1 eV, so beside a steep edge they take in its tail.", "The rest of the states lies in shells that aren't named, such as most elements' outer s, or in no orbital, as between the atoms. Most metals' empty p shells aren't projected on, so their neighbours' counts and shares take in part of that weight.", "These states are calculated without spin–orbit coupling, which would split Pt 5d."], "values": {"filled_shells": {"Ti 3d": {"electrons_per_atom": 2.8, "centre_eV": -2.01, "lower_mark_eV": -5.4, "upper_mark_eV": -0.3}, "Pt 5d": {"electrons_per_atom": 9.0, "centre_eV": -4.61, "lower_mark_eV": -6.2, "upper_mark_eV": -2.7}, "Al 3p": {"electrons_per_atom": 2.5, "centre_eV": -3.41, "lower_mark_eV": -7.5, "upper_mark_eV": -0.7}, "N 2p": {"electrons_per_atom": 4.1, "centre_eV": -4.98, "lower_mark_eV": -6.2, "upper_mark_eV": -3.9}}, "states_at_the_fermi_level_per_eV_per_atom": 0.38, "mean_states_per_eV_per_atom_in_ranges_from_the_fermi_level": {"−1.5 to 0 eV": 0.6, "−0.3 to 0 eV": 0.52, "0 to 0.3 eV": 0.49, "0 to 1.5 eV": 0.62}, "shares_at_the_fermi_level_percent": {"Ti 3d": 74, "Al 3p": 14, "Pt 5d": 5, "N 2p": 1, "the rest": 6}, "states_at_the_fermi_level_per_eV_per_atom_of_its_element": {"Ti 3d": 0.66, "Pt 5d": 0.15, "Al 3p": 0.19, "N 2p": 0.025}}, "structure": {"origin_choice": 2, "cell": {"a": 11.523}, "sites": [["Ti", "48f", 0.4426, 0.125, 0.125], ["Pt", "16c", 0, 0, 0], ["Al", "32e", 0.2097, 0.2097, 0.2097], ["N", "16d", 0.5, 0.5, 0.5]], "relaxed_in": "r²SCAN", "starting_structure": "a guess, made by putting other elements into another crystal's structure, and relaxing or resizing it with learned potentials"}, "ground_state": {"method": "r²SCAN", "program": "our DFT code", "energy_above_hull_meV_per_atom": 0, "magnetic_order": "none"}, "notes_on_the_results": {"notes": ["Within 1.5 eV of the Fermi level the density of states, per eV and atom and averaged over about 0.1 eV, is highest (1.07) at +1.30 eV. Within 1.5 eV of the Fermi level it is lowest (0.37) at −0.05 eV."]}, "run_times": {"this_property": ["Our DFT code, r²SCAN single point with density of states (28 atoms, 6×6×6 k-mesh, 10×10×10 k-mesh for the density of states): 34 s on 16 vCPUs (Intel Xeon)."]}}